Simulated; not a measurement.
{"formula": "Ba7Ti2Ta4O21", "space_group": "R-3m", "property": "effective masses", "method": {"name": "r²SCAN without spin–orbit coupling or phonons, as the bare bands' conductivity masses, averaged over each edge's carriers at 300 K", "program": "The DFT code and BoltzTraP2 26.3.1", "known_error": "In our tests against HSE06 with spin–orbit coupling, r²SCAN's mean masses were 8% off for the electrons of 12 semiconductors and 13% off for the holes of nine, which were mostly too light."}, "notes": ["A carrier's mass is the harmonic mean over directions.", "The distance to the next band is the least at one k-point, among the states within 0.1 eV of the edge.", "A density-of-states mass gives the effective density of states at 300 K, and can lie under the conductivity mass where a band isn't parabolic.", "Spin–orbit coupling on its heavy atoms can change the masses markedly.", "Values are capped at 50 mₑ. A heavier mass is only rough, and the interpolation's noise can make it far too light.", "Coordinates of k are in the reciprocal axes of the conventional cell.", "The remaining notes are on the crystal's structure and ground state.", "In a wide-gap oxide of Ti, V, Nb, Ta, Mo or W, the gap in r²SCAN is typically 0 to 15% below the measured edge of absorption, by our tests."], "values": {"electron_mass_mₑ": 2.6, "electron_masses_by_direction_mₑ": {"in the ab plane": 1.7, "along c": "over 50"}, "electron_density_of_states_mass_mₑ": 3.5, "effective_density_of_conduction_states_at_300_K_per_cm3": 1.6e+20, "conduction_bottom_at": "Γ", "distance_to_the_next_conduction_band_eV": 0.0, "hole_mass_mₑ": 2.7, "hole_masses_by_direction_mₑ": {"in the ab plane": 1.9, "along c": 23}, "hole_density_of_states_mass_mₑ": 2.4, "effective_density_of_valence_states_at_300_K_per_cm3": 9.3e+19, "valence_top_at": "zone-boundary point k = (0, 0, 1.5)", "distance_to_the_next_valence_band_eV": 0.04}, "structure": {"cell": {"a": 5.767, "c": 49.67}, "sites": [["Ba", "3a", 0, 0, 0], ["Ba", "6c", 0, 0, 0.1503], ["Ba", "6c", 0, 0, 0.2357], ["Ba", "6c", 0, 0, 0.3818], ["Ti", "6c", 0, 0, 0.0747], ["Ta", "6c", 0, 0, 0.3081], ["Ta", "6c", 0, 0, 0.4553], ["O", "9e", 0.5, 0, 0], ["O", "18h", 0.1634, 0.8366, 0.0924], ["O", "18h", 0.1637, 0.8363, 0.4726], ["O", "18h", 0.1643, 0.8357, 0.7127]], "relaxed_in": "r²SCAN", "starting_structure": "a guess, made by putting other elements into another crystal's structure, and relaxing or resizing it with learned potentials"}, "ground_state": {"method": "r²SCAN", "program": "dft", "energy_above_hull_meV_per_atom": 2, "magnetic_order": "none"}, "notes_on_the_results": {"notes": ["Electrons, whose edge lies at Γ: 1.74 mₑ in the ab plane and 63 along c, with a harmonic mean of 2.57. Their density-of-states mass, with all bands and valleys, is 3.47 mₑ. At the edge's own wavevector, the next band lies 0.05 eV higher. Among the states within 0.1 eV of the edge, that vertical distance falls to zero."]}, "run_times": {"this_property": ["r²SCAN single point with band energies, 6 runs (34 atoms, 25 k-points): from 9 s (bands at 16 k-points) to 1.7 min (bands at 320 k-points) on 16 vCPUs (AMD EPYC), summing to 4.3 min.", "BoltzTraP2, band interpolation and Boltzmann transport (34 atoms, 15 bands, 253 irreducible k-points): 10 s on 4 vCPUs (Intel Xeon).", "Together these used 69 vCPU-minutes."]}}